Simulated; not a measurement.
{"formula": "Y2PtAl6Ge4", "space_group": "R-3m", "property": "orbital make-up of the electronic states", "method": {"name": "r²SCAN, with Löwdin's projections of the states", "program": "our DFT code", "known_error": "In our tests on 61 crystals, our DFT code and VASP agreed within 0.05 eV on a centre and 1 point on a share nine times in ten, but another choice of orbitals often changes a share by 10 to 60% of itself, and typically moves a centre by 0.1 eV, or by 0.3 for an early metal's d and 0.7 for a metal's p."}, "notes": ["Our DFT code projects the states on free atoms' orbitals, made orthogonal by Löwdin's method, and our own script averages over energy, so counts and shares are approximate.", "A shell's centre is the mean energy of the middle 80% of its filled states, over all its element's atoms, and its marks are the means around their 10% and 90% points. Its count includes its share of the bonds, so a formally empty shell has one too.", "Energies are from the Fermi level, and states are counted down to −12 eV, or −17 for Y 4d, Al 3p, Ge 4s and Ge 4p. A shell may have gaps between its marks, so its centre is a mean and needn't be a level. Weight in a distant band can pull a mark far out, and the centre too.", "Densities of states are of both spins, and are converged to about 5%, except beside narrow peaks and in dips. Those at the Fermi level are averaged over about 0.1 eV, so beside a steep edge they take in its tail.", "The rest of the states lies in shells that aren't named, such as most elements' outer s, or in no orbital, as between the atoms. Most metals' empty p shells aren't projected on, so their neighbours' counts and shares take in part of that weight.", "The d shell of Y is wide enough to take in part of the neighbours' states, so its weight in the filled states and at the Fermi level can be too high.", "These states are calculated without spin–orbit coupling, which would split Pt 5d."], "structure": {"cell": {"a": 4.179, "c": 51.388}, "sites": [["Y", "6c", 0, 0, 0.4333], ["Pt", "3a", 0, 0, 0], ["Al", "6c", 0, 0, 0.0488], ["Al", "6c", 0, 0, 0.1847], ["Al", "6c", 0, 0, 0.3189], ["Ge", "6c", 0, 0, 0.1348], ["Ge", "6c", 0, 0, 0.2662]], "relaxed_in": "r²SCAN", "starting_structure": "a guess, made by putting other elements into another crystal's structure, and relaxing or resizing it with learned potentials"}, "values": {"filled_shells": {"Y 4d": {"electrons_per_atom": 2.0, "centre_eV": -3.08, "lower_mark_eV": -8.1, "upper_mark_eV": -0.7}, "Pt 5d": {"electrons_per_atom": 9.0, "centre_eV": -4.88, "lower_mark_eV": -6.3, "upper_mark_eV": -3.1}, "Al 3p": {"electrons_per_atom": 1.9, "centre_eV": -4.66, "lower_mark_eV": -10.0, "upper_mark_eV": -1.2}, "Ge 4s": {"electrons_per_atom": 1.3, "centre_eV": -9.43, "lower_mark_eV": -11.1, "upper_mark_eV": -5.0}, "Ge 4p": {"electrons_per_atom": 3.2, "centre_eV": -3.44, "lower_mark_eV": -6.3, "upper_mark_eV": -1.5}}, "states_at_the_fermi_level_per_eV_per_atom": 0.2, "mean_states_per_eV_per_atom_in_ranges_from_the_fermi_level": {"−1.5 to 0 eV": 0.23, "−0.3 to 0 eV": 0.19, "0 to 0.3 eV": 0.23, "0 to 1.5 eV": 0.37}, "shares_at_the_fermi_level_percent": {"Y 4d": 33, "Al 3p": 28, "Ge 4p": 15, "Ge 4s": 3, "Pt 5d": 3, "the rest": 18}, "states_at_the_fermi_level_per_eV_per_atom_of_its_element": {"Y 4d": 0.44, "Pt 5d": 0.07, "Al 3p": 0.12, "Ge 4s": 0.019, "Ge 4p": 0.1}}, "ground_state": {"method": "r²SCAN", "program": "our DFT code", "energy_above_hull_meV_per_atom": 0, "magnetic_order": "none"}, "notes_on_the_results": {"notes": ["Within 1.5 eV of the Fermi level the density of states, per eV and atom and averaged over about 0.1 eV, is highest (0.56) at +1.25 eV. Within 1.5 eV of the Fermi level it is lowest (0.17) at −0.40 eV."]}, "run_times": {"this_property": ["Our DFT code, r²SCAN single point with density of states (13 atoms, 10×10×10 k-mesh, 18×18×18 k-mesh for the density of states): 72 s on 16 vCPUs (AMD EPYC)."]}}